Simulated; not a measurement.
{"series": "Adsorption of the hydrides of Ge, As, Se and Br on Si₀.₅Ge₀.₅(100)-(2×1), with one Cl on each dimer atom", "what_changes": "the element", "about": "These values are gathered from the members' own records, and the series may have further members that aren't given here. A pair of members is compared in the methods that have both. The methods disagree on it if two put it in opposite orders, each by more than any stated margin, and it's otherwise too close to tell if one is within that margin. Signs are counted likewise. A percentage is null where the mean size is within the margin. Agreement between methods doesn't show that they're right.", "quantities": [{"quantity": "adsorption energy, in eV", "methods_and_checks": ["Plane-wave PAW DFT, with one adsorbate in a periodic slab's cell. A learned potential proposed the poses, r²SCAN+rVV10 relaxed the best, and the other functionals took its lowest structure, which they relaxed again on metals and left as it was elsewhere, so another form may be lower in them. Each value is for the lowest structure found in which the adsorbate stays whole, counted from the clean slab and the free adsorbate, and is negative for binding. A member that reacted in every start, or in effect in its lowest structure, is missing. Reactions weren't searched for and no barrier was calculated, so a member with no remark on a lower product may be only metastable too. Members can also differ in their cell, as each one's coverage shows, and unlike surfaces in their slab's thickness and in how fully they're ended."], "members": [{"member": "GeH4", "note": "0.8 per nm²; no bond to the surface; its class is unchecked against measurements", "r²SCAN+rVV10": -0.14, "rev-vdW-DF2": -0.13, "RPBE-D3": -0.14, "HSE06-D3": -0.18, "ωB97M-V": -0.16}, {"member": "AsH3", "note": "0.8 per nm²; no bond to the surface; its class is unchecked against measurements", "r²SCAN+rVV10": -0.16, "rev-vdW-DF2": -0.14, "RPBE-D3": -0.16, "HSE06-D3": -0.2, "ωB97M-V": -0.17}, {"member": "HBr", "note": "0.8 per nm²; no bond to the surface; its class is unchecked against measurements", "r²SCAN+rVV10": -0.17, "rev-vdW-DF2": -0.14, "RPBE-D3": -0.15, "HSE06-D3": -0.19, "ωB97M-V": -0.17}], "agreement": {"margin": 0.05, "all methods": {"on_each_member's_sign": {"agree": 3, "disagree": 0}, "on_each_pair's_order": {"agree": 0, "disagree": 0, "too_close_to_tell": 3}}, "rev-vdW-DF2 against r²SCAN+rVV10": {"on_each_member's_sign": {"agree": 3, "disagree": 0}, "on_each_pair's_order": {"agree": 0, "disagree": 0, "too_close_to_tell": 3}, "mean_difference": 0.02, "mean_absolute_difference_as_percent_of_the_mean_size": 12.8, "mean_absolute_difference_in_changes_between_members_as_percent_of_their_mean_size": null}, "RPBE-D3 against r²SCAN+rVV10": {"on_each_member's_sign": {"agree": 3, "disagree": 0}, "on_each_pair's_order": {"agree": 0, "disagree": 0, "too_close_to_tell": 3}, "mean_difference": 0.00667, "mean_absolute_difference_as_percent_of_the_mean_size": 4.3, "mean_absolute_difference_in_changes_between_members_as_percent_of_their_mean_size": null}, "HSE06-D3 against r²SCAN+rVV10": {"on_each_member's_sign": {"agree": 3, "disagree": 0}, "on_each_pair's_order": {"agree": 0, "disagree": 0, "too_close_to_tell": 3}, "mean_difference": -0.0333, "mean_absolute_difference_as_percent_of_the_mean_size": 21.3, "mean_absolute_difference_in_changes_between_members_as_percent_of_their_mean_size": null}, "ωB97M-V against r²SCAN+rVV10": {"on_each_member's_sign": {"agree": 3, "disagree": 0}, "on_each_pair's_order": {"agree": 0, "disagree": 0, "too_close_to_tell": 3}, "mean_difference": -0.01, "mean_absolute_difference_as_percent_of_the_mean_size": 6.4, "mean_absolute_difference_in_changes_between_members_as_percent_of_their_mean_size": null}}}]}